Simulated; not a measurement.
{"material": "P-31m CaSb₂O₆(10-12) on Cmc2₁ Rb₂S₃(010)", "family": "junctions of semiconductors and insulators", "design": {"substrate": "Rb2S3", "film": "CaSb2O6", "fit": 1}, "method": "One abrupt interface between two stoichiometric slabs in vacuum, at 0 K, with the film strained to the substrate. Indices are on the axes of each space group's standard setting. Each crystal was relaxed beforehand in r²SCAN+rVV10 in VASP. The learned potential PET-MAD ranked its faces and endings, and with D3 chose the arrangement, and but for magnetic metals and some other magnets set the film's thinning and inner displacements and each slab's far face, which DFT holds as they are. r²SCAN+rVV10 in our DFT code (PAW, 480 eV, dipole correction) relaxed up to 6 Å on each side of the interface, and the same atoms of each slab alone, for up to three pairs of endings. The values are those of the pair with the highest work of separation less the cost of its two cuts, which is the potential's less what the bare slabs gain in DFT. Band edges are those of the unstrained bulk crystals in HSE06, plus any spin–orbit shift from r²SCAN in VASP, lined up by the atoms' potentials in each slab's middle, and followed to the interface along any field there.", "check_against_measurements": {"summary": "The valence offsets were compared with published measurements on 103 pairs, whatever face was measured, and the conduction offsets on 40, many of them derived from measured gaps. They were 0.91 and 0.93 eV off (root mean square). Half of the valence offsets were within 0.38 eV, but 19 missed by over 1 eV, and the worst by 3.9 eV. Sorted afterwards, those with a face that is said to be made neutral by a partly filled plane, or with a warning of a field, did no better than predicting no change, and those with a gap of over 6 eV were about 1.2 eV off. The work and the dipole are unchecked. About a fifth of the library was added after this comparison: most of its magnets, ordered alloys and semimetals, every crystal of over 24 atoms, and those with Pr, Nd or a noble gas.", "properties": {"valence offset": {"bar": "missed, with a mean error in a change of 0.92 eV, against a bar of 0.35 and 1.76 for predicting no change", "least_change_taken_as_resolved": "0.95 eV"}, "conduction offset": {"bar": "missed, with a mean error in a change of 0.70 eV, against a bar of 0.35 and 1.42 for predicting no change", "least_change_taken_as_resolved": "0.95 eV"}}}, "warnings": ["Nothing tests how far the two crystals would react in time, or whether this interface could be grown. Other faces, endings or oxygen contents can give very different values."], "caution": "Some of these results are doubtful; see the notes after them.", "substrate": {"formula": "Rb2S3", "space_group": "Cmc2_1", "lattice_lengths_A": [7.463, 10.368, 7.638], "face": "(010)", "cells_in_the_ending": 1, "outer_planes_before_relaxing": "Rb, Rb at 0.3 Å, S₂ at 0.9 Å, S at 1.4 Å", "on_the_relaxed_bare_face": "each element's outermost atom lies at a depth of 0.0 Å for Rb and 0.7 Å for S", "hse06_gap_eV": 2.4, "r2scan_rvv10_gap_without_spin_orbit_coupling_eV": 1.59, "spin_orbit_coupling_included": true, "bare_ionisation_energy_eV": 3.43, "bare_electron_affinity_eV": 1.04}, "film": {"formula": "CaSb2O6", "space_group": "P-31m", "lattice_lengths_A": [5.253, 5.253, 4.989], "face": "(10-12)", "cells_in_the_ending": 1, "outer_planes_before_relaxing": "SbO, O₂ at 0.7 Å, CaO at 1.0 Å, O at 1.4 Å (the cut goes through a plane of SbO₂, and leaves it partly filled, with SbO)", "on_the_relaxed_bare_face": "each element's outermost atom lies at a depth of 0.0 Å for O, 0.8 Å for Sb and 1.1 Å for Ca", "note": "The lattice lengths are the unstrained crystal's, and the bare levels the strained film's.", "hse06_gap_eV": 4.8, "r2scan_rvv10_gap_without_spin_orbit_coupling_eV": 3.64, "spin_orbit_coupling_included": true, "bare_ionisation_energy_eV": 8.77, "bare_electron_affinity_eV": 3.97}, "fit": "2 cells of CaSb₂O₆(10-12) on 2 of Rb₂S₃(010), with [1-210] along [10-1], in 114.0 Å² and 242 atoms; the film is strained by +3.6% and +0.9% in the plane and −2.1% along its normal", "values": {"valence_offset_eV": -3.43, "conduction_offset_eV": -1.02, "work_of_separation_J_per_m2": 0.69, "shortest_distance_across_A": 2.56, "interface_dipole_eV": 1.91, "alignment": "staggered (type II), with the lower conduction edge in CaSb₂O₆ and the higher valence edge in Rb₂S₃"}, "standard_errors": {}, "definitions": {"valence_offset_eV": "The film's valence edge less the substrate's.", "conduction_offset_eV": "The film's conduction edge less the substrate's.", "work_of_separation_J_per_m2": "The energy to part the interface into two relaxed slabs, with the film still strained.", "shortest_distance_across_A": "The shortest distance between an atom of the substrate and one of the film.", "interface_dipole_eV": "How far joining raises the film's levels against the substrate's, from where a common vacuum level puts them."}, "search": ["the learned potential PET-MAD, with D3's dispersion, relaxed 32 placings of 2 pairs of endings, and has a work of separation of 0.78 J/m² for this one", "Rb₂S₃ ends, before relaxing and in one cell of its face, in Rb, Rb at 0.3 Å, S₂ at 0.9 Å, S at 1.4 Å", "CaSb₂O₆ ends, before relaxing and in one cell of its face, in SbO, O₂ at 0.7 Å, CaO at 1.0 Å, O at 1.4 Å (the cut goes through a plane of SbO₂, and leaves it partly filled, with SbO)"], "other_endings": ["in the same DFT with Rb₂S₃ ending in S, S₂ at 0.5 Å, Rb at 1.0 Å, Rb at 1.4 Å, which ranks 0.15 J/m² behind: valence offset −3.31 eV, conduction offset −0.90 eV, dipole +0.16 eV and work of separation 0.57 J/m², with a bare ionisation energy of 5.30 eV for Rb₂S₃ and Sb–S nearest across (its joined cell's furthest atom, of Rb, moved 1.79 Å; less sure, for a field in a slab and a rearranged joined cell)"], "bonding": "shortest distance across 2.56 Å (Sb–S, the film's atom first); contacts within 1.17 times their covalent radii and 0.7 Å of both atoms' shortest: Sb–S 0.9 per nm² at 2.56 Å, O–Rb 7.9 per nm² at 2.68–3.23 Å, Ca–S 0.9 per nm² at 2.92 Å, Sb–Rb 0.9 per nm² at 3.54 Å", "structure": {"cell_A": [[7.463, 7.638, 0.0], [-7.463, 7.638, 0.0], [0.0, 0.0, 53.76]], "symbols": "Rb Rb S S S S S S Rb Rb Rb Rb S S S S S S Rb Rb Rb Rb S S S S S S Rb Rb Rb Rb S S S S S S Rb Rb Rb Rb S S S S S S Rb Rb Rb Rb S S S S S S Rb Rb Rb Rb S S S S S S Rb Rb Rb Rb S S S S S S Rb Rb O Sb O O Ca O O Sb O O Sb O O Ca O O Sb O O Sb O O Ca O O Sb O O Sb O O Ca O O Sb O O Sb O O Ca O O Sb O O Sb O O Ca O O Sb O O Sb O O Ca O O Sb O O Sb O O Ca O O Sb O O Sb O O Ca O O Sb O O Sb O O Ca O O Sb O O Sb O O Ca O O Sb O O Sb O O Ca O O Sb O O Sb O O Ca O O Sb O O Sb O O Ca O O Sb O O Sb O O Ca O O Sb O O Sb O O Ca O O Sb O O Sb O O Ca O O Sb O O Sb O O Ca O O Sb O", "substrate_atoms": 80, "positions_from_the_learned_potential_A": [[-0.01, 15.15, 7.03], [-3.74, 9.94, 7.22], [2.06, 5.1, 7.75], [-2.06, 12.72, 7.76], [3.74, 6.26, 8.19], [-0.0, 2.43, 9.14], [-5.78, 8.9, 9.58], [-1.69, 8.9, 9.58], [0.0, 5.9, 10.24], [3.73, 3.9, 10.55], [-3.73, 7.66, 12.04], [0.0, 2.13, 12.39], [-1.67, 12.71, 12.98], [1.67, 5.07, 12.98], [0.0, 6.24, 13.44], [-3.73, 10.06, 14.35], [-2.06, 8.89, 14.81], [-5.4, 8.89, 14.81], [3.73, 5.95, 15.4], [0.0, 3.84, 15.75], [0.0, 0.02, 17.23], [-3.73, 9.77, 17.57], [2.06, 5.07, 18.17], [-2.06, 12.71, 18.17], [3.73, 6.24, 18.62], [0.0, 2.42, 19.54], [-5.79, 8.89, 19.99], [-1.67, 8.89, 19.99], [-0.0, 5.95, 20.59], [3.73, 3.84, 20.93], [-3.71, 7.56, 22.31], [-0.04, 2.11, 22.72], [-1.65, 12.78, 23.28], [1.66, 5.07, 23.38], [-0.02, 6.18, 23.9], [-3.69, 10.14, 24.53], [-2.05, 9.29, 25.44], [-5.21, 8.79, 24.83], [3.85, 5.97, 26.02], [0.15, 3.34, 26.0], [-0.01, 7.51, 7.03], [3.73, 9.94, 7.22], [2.06, 12.74, 7.75], [-2.06, 5.09, 7.76], [-3.73, 6.26, 8.19], [-0.0, 10.06, 9.14], [1.68, 8.9, 9.58], [5.77, 8.9, 9.58], [0.0, 13.54, 10.24], [-3.74, 3.9, 10.55], [3.73, 7.66, 12.04], [-0.0, 9.77, 12.39], [-1.67, 5.07, 12.98], [1.67, 12.71, 12.98], [-0.0, 13.87, 13.44], [3.73, 10.06, 14.35], [5.4, 8.89, 14.81], [2.06, 8.89, 14.81], [-3.73, 5.95, 15.4], [-0.0, 11.48, 15.75], [-0.0, 7.66, 17.23], [3.73, 9.77, 17.57], [2.06, 12.71, 18.17], [-2.06, 5.07, 18.17], [-3.73, 6.24, 18.62], [-0.0, 10.06, 19.54], [1.67, 8.89, 19.99], [5.79, 8.89, 19.99], [-0.0, 13.59, 20.59], [-3.73, 3.84, 20.93], [3.62, 7.68, 22.59], [0.05, 9.76, 22.87], [-1.71, 5.06, 23.42], [1.71, 12.75, 23.32], [0.03, 13.93, 23.68], [3.68, 9.96, 25.61], [5.31, 8.81, 25.11], [1.96, 8.81, 25.59], [-3.24, 6.31, 26.2], [0.04, 11.76, 26.08], [-0.23, 14.37, 46.73], [6.08, 8.11, 45.95], [1.75, 5.98, 46.47], [-1.17, 10.75, 45.98], [0.07, 7.25, 45.55], [4.56, 7.2, 45.43], [1.47, 11.97, 45.42], [-2.83, 10.11, 45.12], [3.74, 4.26, 44.56], [0.87, 9.2, 44.62], [-0.01, 11.04, 44.42], [-0.52, 12.96, 44.08], [3.5, 9.79, 43.72], [4.66, 6.15, 43.52], [-1.64, 10.29, 43.49], [2.33, 7.14, 43.18], [1.83, 9.07, 42.86], [1.04, 10.91, 42.7], [5.44, 8.2, 42.35], [4.64, 10.04, 42.11], [0.36, 8.14, 41.86], [4.46, 4.95, 41.56], [-1.89, 9.07, 41.47], [2.98, 9.31, 41.24], [-0.39, 13.79, 41.0], [2.8, 4.25, 40.69], [1.99, 6.09, 40.45], [-1.02, 11.0, 40.22], [-1.83, 12.84, 39.97], [5.09, 7.12, 39.67], [1.72, 11.6, 39.42], [2.85, 8.03, 39.26], [3.98, 4.46, 39.1], [0.61, 8.94, 38.85], [0.07, 10.86, 38.55], [-0.74, 12.7, 38.31], [3.71, 9.97, 38.08], [2.91, 11.81, 37.83], [-1.37, 9.91, 37.53], [2.72, 6.75, 37.28], [-3.61, 10.82, 37.12], [1.25, 11.08, 36.96], [5.35, 7.91, 36.71], [1.07, 6.02, 36.41], [0.26, 7.86, 36.17], [4.71, 5.13, 35.94], [3.91, 6.97, 35.69], [3.36, 8.89, 35.39], [-0.01, 13.36, 35.14], [1.12, 9.8, 34.98], [2.26, 6.23, 34.82], [-1.11, 10.71, 34.57], [-1.66, 12.63, 34.27], [5.0, 6.83, 34.02], [1.99, 11.74, 33.79], [1.18, 13.58, 33.55], [-3.1, 11.68, 33.25], [0.97, 8.54, 32.99], [2.13, 4.92, 32.84], [-0.47, 12.84, 32.67], [3.6, 9.7, 32.37], [-0.68, 7.78, 32.14], [-1.51, 9.6, 31.86], [2.91, 6.92, 31.58], [2.14, 8.76, 31.4], [1.64, 10.69, 31.02], [5.58, 7.61, 30.77], [-0.73, 11.54, 30.7], [0.47, 8.08, 30.53], [4.5, 4.87, 30.24], [3.97, 6.77, 29.91], [3.07, 8.58, 29.62], [0.17, 13.57, 29.82], [6.76, 7.74, 29.15], [2.55, 5.83, 28.82], [-0.7, 10.68, 28.59], [3.83, 10.46, 28.62], [5.13, 7.02, 28.31], [2.21, 11.97, 27.78], [-2.14, 9.67, 27.99], [-3.31, 11.29, 27.51], [-3.96, 10.55, 46.73], [2.34, 4.3, 45.95], [-1.99, 2.16, 46.47], [-4.9, 6.93, 45.98], [3.81, 11.07, 45.55], [0.83, 3.38, 45.43], [-2.26, 8.15, 45.42], [0.91, 13.93, 45.12], [0.0, 0.44, 44.56], [-2.86, 5.38, 44.62], [-3.74, 7.22, 44.42], [-4.25, 9.14, 44.08], [-0.23, 5.97, 43.72], [0.93, 2.33, 43.52], [-5.37, 6.47, 43.49], [-1.4, 3.32, 43.18], [-1.91, 5.26, 42.86], [-2.69, 7.09, 42.7], [1.71, 4.38, 42.35], [0.91, 6.22, 42.11], [-3.37, 4.32, 41.86], [0.72, 1.13, 41.56], [1.84, 12.89, 41.47], [-0.75, 5.49, 41.24], [-4.12, 9.97, 41.0], [6.53, 8.07, 40.69], [-1.74, 2.27, 40.45], [-4.75, 7.18, 40.22], [-5.56, 9.02, 39.97], [1.36, 3.3, 39.67], [-2.01, 7.78, 39.42], [-0.88, 4.21, 39.26], [0.25, 0.65, 39.1], [-3.12, 5.12, 38.85], [-3.66, 7.04, 38.55], [-4.47, 8.88, 38.31], [-0.02, 6.15, 38.08], [-0.83, 7.99, 37.83], [-5.1, 6.09, 37.53], [-1.01, 2.93, 37.28], [0.12, 14.64, 37.12], [-2.48, 7.26, 36.96], [1.62, 4.1, 36.71], [4.8, 9.84, 36.41], [-3.47, 4.04, 36.17], [0.98, 1.31, 35.94], [0.18, 3.15, 35.69], [-0.37, 5.07, 35.39], [-3.74, 9.54, 35.14], [-2.61, 5.98, 34.98], [-1.47, 2.41, 34.82], [-4.84, 6.89, 34.57], [-5.39, 8.81, 34.27], [1.27, 3.01, 34.02], [-1.75, 7.92, 33.79], [-2.55, 9.76, 33.55], [-6.83, 7.86, 33.25], [-2.74, 4.71, 32.94], [5.86, 8.76, 32.84], [-4.22, 9.07, 32.68], [-0.12, 5.86, 32.34], [3.05, 11.63, 32.11], [-5.19, 5.82, 31.86], [-0.81, 3.09, 31.53], [-1.6, 4.93, 31.33], [-2.1, 6.86, 31.05], [1.92, 3.68, 30.78], [-4.27, 7.91, 30.76], [-3.26, 4.2, 30.46], [0.78, 1.04, 30.14], [0.27, 2.96, 29.86], [-0.58, 4.81, 29.59], [-3.44, 9.72, 29.51], [3.12, 3.87, 29.17], [-1.18, 2.04, 28.76], [-4.29, 6.89, 28.8], [0.3, 6.83, 28.73], [1.44, 3.25, 28.3], [-1.52, 7.86, 27.98], [1.62, 13.57, 28.54], [0.44, 14.8, 27.58]], "relaxed_positions_A": [[-0.01, 15.15, 7.03], [-3.74, 9.94, 7.22], [2.06, 5.1, 7.75], [-2.06, 12.72, 7.76], [3.74, 6.26, 8.19], [-0.0, 2.43, 9.14], [-5.78, 8.9, 9.58], [-1.69, 8.9, 9.58], [0.0, 5.9, 10.24], [3.73, 3.9, 10.55], [-3.73, 7.66, 12.04], [0.0, 2.13, 12.39], [-1.67, 12.71, 12.98], [1.67, 5.07, 12.98], [0.0, 6.24, 13.44], [-3.73, 10.06, 14.35], [-2.06, 8.89, 14.81], [-5.4, 8.89, 14.81], [3.73, 5.95, 15.4], [0.0, 3.84, 15.75], [0.0, 0.02, 17.23], [-3.73, 9.77, 17.57], [2.06, 5.07, 18.17], [-2.06, 12.71, 18.17], [3.73, 6.24, 18.62], [0.0, 2.42, 19.54], [-5.79, 8.89, 19.99], [-1.67, 8.89, 19.99], [0.0, 5.95, 20.59], [3.73, 3.84, 20.93], [-3.74, 7.55, 22.25], [-0.07, 2.1, 22.72], [-1.65, 12.76, 23.28], [1.68, 5.08, 23.39], [-0.01, 6.19, 23.92], [-3.7, 10.12, 24.5], [-2.06, 9.28, 25.42], [-5.22, 8.79, 24.85], [3.87, 5.95, 25.96], [0.13, 3.36, 25.95], [-0.01, 7.51, 7.03], [3.73, 9.94, 7.22], [2.06, 12.74, 7.75], [-2.06, 5.09, 7.76], [-3.73, 6.26, 8.19], [-0.0, 10.06, 9.14], [1.68, 8.9, 9.58], [5.77, 8.9, 9.58], [0.0, 13.54, 10.24], [-3.74, 3.9, 10.55], [3.73, 7.66, 12.04], [0.0, 9.77, 12.39], [-1.67, 5.07, 12.98], [1.67, 12.71, 12.98], [0.0, 13.87, 13.44], [3.73, 10.06, 14.35], [5.4, 8.89, 14.81], [2.06, 8.89, 14.81], [-3.73, 5.95, 15.4], [0.0, 11.48, 15.75], [0.0, 7.66, 17.23], [3.73, 9.77, 17.57], [2.06, 12.71, 18.17], [-2.06, 5.07, 18.17], [-3.73, 6.24, 18.62], [0.0, 10.06, 19.54], [1.67, 8.89, 19.99], [5.79, 8.89, 19.99], [0.0, 13.59, 20.59], [-3.73, 3.84, 20.93], [3.66, 7.7, 22.57], [0.07, 9.75, 22.87], [-1.7, 5.08, 23.42], [1.73, 12.73, 23.35], [0.04, 13.92, 23.7], [3.65, 9.97, 25.61], [5.31, 8.79, 25.19], [1.94, 8.78, 25.86], [-3.26, 6.27, 26.13], [0.06, 11.72, 26.02], [-0.22, 14.36, 46.69], [6.09, 8.1, 45.91], [1.76, 5.97, 46.44], [-1.16, 10.73, 45.94], [0.08, 7.24, 45.51], [4.57, 7.18, 45.4], [1.48, 11.96, 45.39], [-2.82, 10.1, 45.09], [3.75, 4.24, 44.52], [0.88, 9.18, 44.58], [0.0, 11.03, 44.38], [-0.51, 12.94, 44.05], [3.51, 9.78, 43.68], [4.67, 6.14, 43.48], [-1.63, 10.28, 43.45], [2.34, 7.13, 43.14], [1.84, 9.06, 42.83], [1.05, 10.89, 42.66], [5.45, 8.19, 42.32], [4.66, 10.02, 42.07], [0.37, 8.13, 41.82], [4.47, 4.94, 41.52], [-1.88, 9.06, 41.43], [2.99, 9.3, 41.2], [-0.38, 13.77, 40.96], [2.81, 4.24, 40.66], [2.0, 6.07, 40.41], [-1.01, 10.98, 40.18], [-1.82, 12.82, 39.94], [5.1, 7.11, 39.63], [1.73, 11.58, 39.39], [2.86, 8.02, 39.23], [3.99, 4.45, 39.06], [0.62, 8.93, 38.82], [0.08, 10.85, 38.52], [-0.73, 12.69, 38.27], [3.72, 9.96, 38.04], [2.92, 11.8, 37.79], [-1.36, 9.9, 37.49], [2.73, 6.74, 37.25], [-3.6, 10.81, 37.09], [1.26, 11.06, 36.92], [5.36, 7.9, 36.68], [1.08, 6.0, 36.37], [0.28, 7.84, 36.13], [4.73, 5.11, 35.9], [3.92, 6.95, 35.65], [3.37, 8.87, 35.35], [0.0, 13.35, 35.11], [1.13, 9.78, 34.94], [2.27, 6.22, 34.78], [-1.1, 10.69, 34.54], [-1.65, 12.61, 34.23], [5.01, 6.81, 33.99], [2.0, 11.72, 33.76], [1.19, 13.56, 33.51], [-3.09, 11.67, 33.21], [0.97, 8.52, 32.97], [2.13, 4.92, 32.76], [-0.47, 12.83, 32.65], [3.6, 9.69, 32.37], [-0.68, 7.76, 32.1], [-1.5, 9.59, 31.84], [2.92, 6.91, 31.59], [2.14, 8.75, 31.39], [1.64, 10.67, 31.01], [5.59, 7.6, 30.77], [-0.74, 11.54, 30.64], [0.48, 8.06, 30.52], [4.49, 4.87, 30.26], [3.98, 6.76, 29.91], [3.08, 8.57, 29.64], [0.16, 13.59, 29.81], [6.75, 7.76, 29.15], [2.56, 5.83, 28.84], [-0.72, 10.68, 28.58], [3.75, 10.42, 28.5], [5.13, 7.03, 28.32], [2.17, 11.99, 27.75], [-2.16, 9.67, 27.95], [-3.31, 11.33, 27.52], [-3.95, 10.54, 46.69], [2.35, 4.28, 45.91], [-1.98, 2.15, 46.44], [-4.89, 6.92, 45.94], [3.82, 11.05, 45.51], [0.84, 3.36, 45.4], [-2.25, 8.14, 45.39], [0.92, 13.92, 45.09], [0.01, 0.42, 44.52], [-2.85, 5.36, 44.58], [-3.73, 7.21, 44.38], [-4.24, 9.12, 44.05], [-0.22, 5.96, 43.68], [0.94, 2.32, 43.48], [-5.36, 6.46, 43.45], [-1.39, 3.31, 43.14], [-1.9, 5.24, 42.83], [-2.68, 7.07, 42.66], [1.72, 4.37, 42.32], [0.92, 6.2, 42.07], [-3.36, 4.31, 41.82], [0.74, 1.12, 41.52], [1.85, 12.88, 41.43], [-0.74, 5.48, 41.2], [-4.11, 9.95, 40.96], [6.54, 8.06, 40.66], [-1.73, 2.26, 40.41], [-4.74, 7.17, 40.18], [-5.55, 9.0, 39.94], [1.37, 3.29, 39.63], [-2.0, 7.76, 39.39], [-0.87, 4.2, 39.23], [0.26, 0.63, 39.06], [-3.11, 5.11, 38.82], [-3.65, 7.03, 38.52], [-4.46, 8.87, 38.27], [-0.01, 6.14, 38.04], [-0.82, 7.98, 37.79], [-5.09, 6.08, 37.49], [-1.0, 2.92, 37.25], [0.13, 14.63, 37.09], [-2.47, 7.24, 36.92], [1.63, 4.08, 36.68], [4.81, 9.82, 36.37], [-3.46, 4.02, 36.13], [0.99, 1.29, 35.9], [0.19, 3.13, 35.65], [-0.36, 5.05, 35.35], [-3.73, 9.53, 35.11], [-2.6, 5.96, 34.94], [-1.46, 2.4, 34.78], [-4.83, 6.87, 34.54], [-5.38, 8.8, 34.23], [1.28, 3.0, 33.99], [-1.74, 7.9, 33.76], [-2.54, 9.74, 33.51], [-6.82, 7.85, 33.21], [-2.74, 4.69, 32.91], [5.87, 8.77, 32.78], [-4.21, 9.06, 32.66], [-0.13, 5.85, 32.33], [3.06, 11.61, 32.07], [-5.19, 5.81, 31.84], [-0.8, 3.11, 31.51], [-1.6, 4.93, 31.29], [-2.11, 6.85, 31.05], [1.92, 3.66, 30.76], [-4.26, 7.92, 30.7], [-3.26, 4.18, 30.43], [0.76, 1.05, 30.14], [0.27, 2.97, 29.84], [-0.57, 4.83, 29.58], [-3.46, 9.73, 29.49], [3.12, 3.88, 29.16], [-1.19, 2.05, 28.76], [-4.3, 6.87, 28.78], [0.35, 6.91, 28.6], [1.44, 3.27, 28.29], [-1.53, 7.87, 28.03], [1.6, 13.59, 28.51], [0.42, 14.84, 27.58]], "largest_force_eV_per_A": 0.03}, "notes_on_the_results": {"warnings": ["CaSb₂O₆'s bare levels, and so the dipole, are those of its partly filled plane, and may be far from a real surface's. So may the line-up, where the crystals hardly bond."]}, "run_times": ["structure search with the learned potential PET-MAD and D3 (242 atoms): 885 s on 16 vCPUs (AMD EPYC).", "r²SCAN+rVV10 potentials and edges of a bulk crystal in our DFT code, 2 runs (9 to 10 atoms): 4 to 9 s each on 16 vCPUs (AMD EPYC).", "HSE06 band edges of a bulk crystal in our DFT code, 2 runs (9 to 10 atoms): 10 to 13 s each on 16 vCPUs (AMD EPYC).", "r²SCAN+rVV10 relaxation of a slab in our DFT code, 5 runs (80 to 242 atoms): 52 to 894 s each on 16 vCPUs (AMD EPYC, Intel Xeon).", "r²SCAN+rVV10 single point of a slab in our DFT code, 5 runs (80 to 242 atoms): 29 to 239 s each on 16 vCPUs (AMD EPYC, Intel Xeon)."]}